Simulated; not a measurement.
{"series": "Core-level shifts of the host's atoms around a guest on a site of Zn next to Li on a site of Zn in zinc-blende ZnSe", "what_changes": "the guest and the charge, and with them at times the shape or the kind of site", "about": "These values are gathered from the members' own records, and the series may have further members that aren't given here. A pair of members is compared in the methods that have both. The methods disagree on it if two put it in opposite orders, each by more than any stated margin, and it's otherwise too close to tell if one is within that margin. Signs are counted likewise. A percentage is null where the mean size is within the margin. Agreement between methods doesn't show that they're right.", "quantities": [{"quantity": "the Se 3d shift of any Se that is bonded to H, or else of the defect's own Se, or else of the one whose bonds it changes most, or if our count of bonds finds none, of the one within 5.5 Å that has the largest initial-state shift, against its own site in the perfect crystal (or, if it's on none, the mean of the sites), in eV", "methods_and_checks": ["Each is a ΔSCF shift in VASP, with a whole core hole, on r²SCAN's structure in a cell of 216 sites, and is positive for a higher binding energy. A small v is a vacancy. This method missed its lab check: r²SCAN's shifts of hosts' atoms were a mean 56% off those measured for the same bonds at surfaces, at interfaces and in films, mostly too large at charged defects and too small at neutral ones, and its shifts of guests were 89% off. That of Si–H in silicon had the wrong sign, and no metal's line was checked."], "members": [{"member": "Al_Zn–Li_Zn(0)", "note": "The Se is on or near a site of its own, 2.4 Å from the nearest part of the defect, and has 1 Al at 2.37 Å, 2 Zn at 2.46 Å and 1 Li at 2.51 Å.", "r²SCAN": 0.06, "HSE06": 0.06, "PBEsol": 0.03}, {"member": "In_Zn–Li_Zn(0)", "note": "The Se is on or near a site of its own, 2.5 Å from the nearest part of the defect, and has 2 Zn at 2.45 Å, 1 Li at 2.49 Å and 1 In at 2.55 Å. Another Se's initial-state shift in r²SCAN is the other way, +0.40 eV against this one's -0.04.", "r²SCAN": -0.02, "HSE06": -0.01, "PBEsol": -0.04}, {"member": "Li_Zn–Li_Zn(0)", "note": "The Se is on or near a site of its own, 2.5 Å from the nearest part of the defect, and has 1 Se at 2.45 Å, 1 Li at 2.52 Å and 2 Zn at 2.52 Å. Another Se's initial-state shift in r²SCAN is the other way, -0.58 eV against this one's +0.92. With the hole the lowest empty level lies only 0.15 eV in r²SCAN above the highest filled one, at this k-point, and the far atoms feel only part of the charge that they do of a hole in the perfect crystal (51% in r²SCAN and 70% in HSE06). So some charge may have fallen towards that hole, or another final state may lie close by, and this shift is less sure.", "r²SCAN": 0.64, "HSE06": 0.84}], "agreement": {"margin": 0.1, "all methods": {"on_each_member's_sign": {"agree": 1, "disagree": 0, "too_close_to_tell": 2}, "on_each_pair's_order": {"agree": 2, "disagree": 0, "too_close_to_tell": 1}}, "HSE06 against r²SCAN": {"on_each_member's_sign": {"agree": 1, "disagree": 0, "too_close_to_tell": 2}, "on_each_pair's_order": {"agree": 2, "disagree": 0, "too_close_to_tell": 1}, "mean_difference": 0.07, "mean_absolute_difference_as_percent_of_the_mean_size": 29.2, "mean_absolute_difference_in_changes_between_members_as_percent_of_their_mean_size": 30.3}, "PBEsol against r²SCAN": {"on_each_member's_sign": {"agree": 0, "disagree": 0, "too_close_to_tell": 2}, "on_each_pair's_order": {"agree": 0, "disagree": 0, "too_close_to_tell": 1}, "mean_difference": -0.025, "mean_absolute_difference_as_percent_of_the_mean_size": null, "mean_absolute_difference_in_changes_between_members_as_percent_of_their_mean_size": null}}}]}